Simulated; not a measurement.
{"property": "local vibrational modes of a defect", "host": "bixbyite In₂O₃", "formula": "In2O3", "defect": "N on a site of O paired with Ti on a site of In", "symbol": "N_O–Ti_In", "charge": "+3", "space_group_of_the_host": "Ia-3", "series": ["Local modes of N on a site of O paired with another defect, in bixbyite In₂O₃", "Local modes of N_O–Ti_In in bixbyite In₂O₃, by charge", "Local modes of N_O–Ti_In(+3) across hosts"], "method": "Every value is calculated by DFT, and not measured, in the plane-wave PAW program VASP 6.6.1, and is in the meta-GGA r²SCAN unless it's under another method's name. The cell has 80 sites, on the lattice of r²SCAN in our DFT code, with one mean-value k-point, a cutoff of 500 eV and the PAW files In_d, N_GW_new, O_GW_new and Ti_sv_GW. Its charge has a uniform background, and its forces no correction for that. Each run began with a rough one in PBEsol, from neutral atoms, whose mismatch in charge can set off a BRMIX warning there. The form and spin that it starts from were the lowest at this charge in HSE06, in a search of many sites, shapes and spins in our DFT code, on an earlier build, in which this charge is stable for some Fermi levels. That leaves out states whose carrier spreads into the host's bands. Such a search misses a lower form in about 4% of cases. r²SCAN relaxed that start, and moved the light atom (N#1) by ±0.02 Å along three axes. The other force constants began as the perfect supercell's in r²SCAN, with guessed springs for new bonds. Those that a local mode needs were then calculated, by further moves along it, until at least 95% of it lay along calculated moves. That analysis is by our own code. To compare methods, the screened hybrid HSE06 and the GGAs PBEsol and RPBE were each set to relax the defect in that cell, and to move it there along the highest of those modes, up to three (only the highest of a degenerate set), allowing for a small change in their shape. All keep that one lattice. Each method's own would change its values. There is no dispersion term, spin–orbit coupling, temperature or zero-point expansion of the lattice.", "lab_check": "For modes of heavier atoms, r²SCAN passed a check against 45 measured lines in semiconductors, with none in an oxide. It found no mode for one. Its harmonic values of the rest were 2.0% off on average and 9% at worst, and its changes between defects in one host were 8% off, with the right sign in 269 of the 270 that were over 3%. HSE06 was about 2% off, and PBEsol and RPBE 3 to 4% too low. Over both H and heavier atoms, 45 isotope shifts were 4.6% off. Most of the measured lines were read in abstracts, reviews and tables, and no mode in a gap of the host's bands was among them.", "known_error": "In 95 defects in oxides, nitrides and other crystals with wide gaps, a cell of about twice this size changed local modes by 0.5% on average and 2.6% at most, but for one that relaxed otherwise. A 2×2×2 k-mesh changed those of about 120 defects by 0.2% on average and 3% at most. Harder PAW files at 950 eV changed 115 defects' modes by 0.5% on average and 7% at most. Moving every atom changed three defects' by at most 0.2%. A mode near a band's edge can count as local in one cell and not in another, and one can be missed if it's weakly localised, above all in a gap, or if it lies mostly on a displaced neighbour. Under 1,000 cm⁻¹ HSE06's values, which come from its forces, are now and then rough. ", "definitions": "A local mode here lies outside the perfect crystal's phonon bands (over 1% above their top, or in a gap and 2.5% clear of them), and has at least 30% of its kinetic energy on the light atoms and their neighbours. The defect's other atoms may have modes of their own, which are given apart, and only where they were calculated and lie over 2% above the bands. The point group is that of the atoms within about 3 Å of the defect, to 0.05 Å. Modes that it makes degenerate are given as one, at their mean, since the cell's shape and its k-points can split them, and can lower the point group too. Wavenumbers are harmonic unless they're called anharmonic, and are for each element's commonest isotope. Whether a mode shows in infrared absorption or Raman scattering isn't calculated. A light atom's force constants and own wavenumbers are with every other atom held, along its three principal axes, and aren't lines of a spectrum. Its quartiles are those of the wavenumbers among which its kinetic energy along that axis is shared once all atoms move. Inside the host's bands these are rough, since they rest mostly on the perfect crystal's force constants, and are no sharp lines. A small v is a vacancy.", "notes": ["The perfect host's force constants were calculated with the PAW file In_d_GW in place of In_d."], "structure_in_r²SCAN": {"shape": "One N lies 0.77 Å from a 4-fold site of O, with 1 O at 1.36 Å, 1 Ti at 1.98 Å and 1 In at 2.51 Å. One Ti lies on a 6-fold site of In, with 5 O at 1.95 to 2.01 Å and 1 N at 1.98 Å. Those two atoms are 1.98 Å apart. Of the host's other atoms, these have drawn apart: In–O from 2.23 to 3.11 Å.", "point_group": "C1", "atoms_Å": {"N#1": "0.000 0.000 0.000", "O#2": "0.920 0.997 0.016", "Ti#3": "0.422 0.523 -1.859", "In#4": "0.481 -2.033 1.383"}, "largest_force_left_eV/Å": 0.009}, "electrons_in_r²SCAN": {"net_spin_μB": 1, "moments_in_the_atoms'_spheres_μB": {"N#1": 0.47, "O#2": 0.22}, "least_gap_within_one_spin_at_the_k_point_eV": 1.52, "energies_of_other_net_spins_above_it_unrelaxed_eV": {"3 μB": 2.45}}, "top_of_the_host's_phonon_bands_in_r²SCAN": "628 cm⁻¹, from the force constants of a perfect cell of 160 sites. Those lack the long-range field of the longest longitudinal optical waves, which may lie higher, or in a gap. Without that field a gap among the optical bands can also close, and a mode in it then isn't listed.", "local_modes": [{"r²SCAN_wavenumber_cm⁻¹": 1068, "degeneracy": 1, "lies": "70% above the host's phonon bands", "motion": "It mainly stretches O#2–N#1.", "shares_of_its_kinetic_energy": {"N#1": 0.53, "O#2": 0.46}, "moves_for_a_longest_of_1": {"N#1": "-0.68 -0.73 0.04", "O#2": "0.60 0.64 0.09"}, "changes_of_bonds_with_those_moves": {"N#1–O#2": 1.87, "N#1–Ti#3": 0.41, "N#1–In#4": -0.49}, "direction_of_N#1's_move": "3° from a ⟨110⟩ direction", "isotopes_in_r²SCAN": [{"change": "¹⁵N in place of ¹⁴N at N#1", "wavenumber_cm⁻¹": 1049, "shift_cm⁻¹": -18.9}, {"change": "¹⁸O in place of ¹⁶O at O#2", "wavenumber_cm⁻¹": 1040, "shift_cm⁻¹": -27.9}], "by_method_cm⁻¹": {"r²SCAN": 1068, "HSE06": 1166, "PBEsol": 1080, "RPBE": 1045}, "methods'_range_as_%_of_their_mean": 11.1}, {"r²SCAN_wavenumber_cm⁻¹": 642, "degeneracy": 1, "lies": "2% above the host's phonon bands, but so near them that the longest longitudinal optical waves, which the cell lacks, may reach it", "motion": "It mainly stretches Ti#3–N#1.", "shares_of_its_kinetic_energy": {"N#1": 0.18, "Ti#3": 0.13}, "moves_for_a_longest_of_1": {"N#1": "-0.02 -0.05 1.00", "O#2": "-0.11 -0.13 0.16", "Ti#3": "0.01 0.10 -0.45"}, "changes_of_bonds_with_those_moves": {"N#1–O#2": -0.13, "N#1–Ti#3": 1.4, "N#1–In#4": -0.57}, "isotopes_in_r²SCAN": [{"change": "¹⁵N in place of ¹⁴N at N#1", "wavenumber_cm⁻¹": 639, "shift_cm⁻¹": -2.6}, {"change": "⁴⁶Ti in place of ⁴⁸Ti at Ti#3", "wavenumber_cm⁻¹": 644, "shift_cm⁻¹": 1.8}], "by_method_cm⁻¹": {"r²SCAN": 642, "HSE06": 648, "PBEsol": 620, "RPBE": 632}, "methods'_range_as_%_of_their_mean": 4.4}], "modes_above_the_bands_on_the_defect's_other_atoms": [{"r²SCAN_wavenumber_cm⁻¹": 648, "atom_with_the_largest_share": "O (33%), 6.3 Å from the nearest light atom, with In at 2.07 Å, In at 2.17 Å, In at 2.17 Å and In at 2.25 Å"}, {"r²SCAN_wavenumber_cm⁻¹": 647, "atom_with_the_largest_share": "O (26%), 5.1 Å from the nearest light atom, with In at 2.07 Å, In at 2.17 Å, In at 2.17 Å and In at 2.25 Å"}], "light_atoms_in_r²SCAN": [{"atom": "N#1", "neighbours_Å": {"O#2": 1.357, "Ti#3": 1.977, "In#4": 2.506}, "principal_axes": [{"axis": "-0.67 -0.73 0.13", "force_constant_eV/Å²": 32.6, "own_wavenumber_cm⁻¹": 796, "quartiles_cm⁻¹": [170, 1070, 1070]}, {"axis": "0.11 0.07 0.99", "force_constant_eV/Å²": 14.8, "own_wavenumber_cm⁻¹": 536, "quartiles_cm⁻¹": [360, 600, 630]}, {"axis": "-0.73 0.68 0.03", "force_constant_eV/Å²": 2.29, "own_wavenumber_cm⁻¹": 211, "quartiles_cm⁻¹": [100, 230, 230]}]}], "bonds_by_method_Å": {"N#1–O#2": {"r²SCAN": 1.357, "HSE06": 1.334, "PBEsol": 1.349, "RPBE": 1.365}}, "host_crystal": {"primitive_cell_Å": ["5.0785 5.0785 5.0785", "5.0785 -5.0785 -5.0785", "-5.0785 5.0785 -5.0785"], "supercell_matrices": {"80 sites": [[1, 0, 1], [0, 1, 1], [-1, -1, 0]]}}, "run_times": ["r²SCAN relaxation, force constants and local modes, in VASP, in the small cell (80 atoms): 10,308 s on 16 vCPUs (Intel Xeon).", "HSE06 relaxation and displacements, in VASP, in the small cell (80 atoms): 16,526 s on 32 vCPUs (AMD EPYC).", "PBEsol relaxation and displacements, in VASP, in the small cell (80 atoms): 1,131 s on 16 vCPUs (Intel Xeon).", "RPBE relaxation and displacements, in VASP, in the small cell (80 atoms): 1,519 s on 16 vCPUs (AMD EPYC).", "r²SCAN single point at another spin, in VASP, in the small cell (80 atoms): 520 s on 16 vCPUs (AMD EPYC)."]}